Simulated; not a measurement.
{"subject": "Segregation of Cl to the Σ3 (112)[1-10] symmetric tilt boundary of Mo (bcc)", "series": ["Guests at the Σ3 (112)[1-10] symmetric tilt boundary of Mo (bcc), in which the guest changes", "Cl at the grain boundaries of Mo (bcc), in which the boundary changes", "Cl at the Σ3 (112)[1-10] symmetric tilt boundary of bcc metals, in which the host changes"], "method": "Plane-wave PAW r²SCAN, at a cutoff of 450 eV, with no spin–orbit coupling, zero-point energy or entropy. The periodic cell has 120 sites and one guest for every 0.73 nm² of the boundary, 8.9 Å from its images. Its size is fixed, and its second boundary, whose atoms are held, is 12.9 Å away. The learned potential PET-MAD proposed forms at the boundary from 42 starts. r²SCAN relaxed 5 of those forms, mostly the likeliest to be lowest. The perfect crystal, in a cell of 128 sites, was searched likewise. The starts had the guest both on sites and in holes, and an atom that it replaces goes to the perfect crystal. A guest beside a vacancy wasn't tried, and a large one may lie lower there. Relaxations ran to 0.015 eV/Å, looser than the program's default, on 6 k-points with a Gaussian smearing of 0.25 eV. Each energy is a single point on 30 k-points, at a smearing of 0.15 eV, with a search for lower electronic states, extrapolated to no smearing. In those the program solves a few k-points and interpolates to the rest, which isn't its default, and the search's trials take a coarser mesh. The other cells' meshes are about as dense. The other methods are such single points on r²SCAN's lowest structures, scaled to their own volume of Mo: PBEsol (390 eV, lengths × 0.9932) and RPBE (390 eV, lengths × 1.008). Neighbours are an element's atoms up to 1.25 times as far as its nearest. A segregation energy is a form's energy less that of the guest's lowest form in the perfect crystal, so a negative one means that the boundary binds it. Whether the guest would dissolve or precipitate isn't tested.", "known_errors": "In our tests on 14 cases in metals, twice the area moved the lowest segregation energy by 0.04 eV on average (6% of the mean size, and at most 0.20 eV), and the change in the work of separation by 0.05 eV on average (5% of the mean size, and at most 0.39 eV). Harder searches on other potentials found a form over 0.05 eV lower, in the bulk or at the boundary, in none of 40 random cases, and on the faces in 1 of 40.", "lab_check": "This sort missed its lab check, of segregation energies in metals. Differences between guests' enthalpies in one metal were off by 0.43 eV, or 139% of their measured size. The median of three of our higher-energy boundaries stood for a polycrystal. Ours is the lowest site's energy at 0 K, while a measurement is made hot, and averages over many sites.", "clean_boundary": {"method": "r²SCAN", "crystal": "bcc", "sigma": 3, "disorientation_deg": 60.0, "energy_J_m2": 0.627, "excess_volume_A": 0.07, "work_of_separation_J_m2": 5.64, "roomiest_hole_radius_A": 1.95, "roomiest_hole_radius_in_the_bulk_A": 1.76, "repeat_in_coincidence_cells": 1, "found_by": "A search of 3,682 trials on interatomic potentials, ranked by the learned PET-MAD, varied the grains' slide, the boundary's number of atoms and its repeat, at the crystal's composition. r²SCAN relaxed the lowest candidates, and this is the lowest of those that ended soundly, or the simplest that ties with it."}, "in_the_perfect_crystal": [{"form": "in place of Mo", "r²SCAN": {"site_without_the_guest": {"neighbours": "14 Mo at a mean 2.91 Å", "Voronoi_volume_A3": 15.6}, "guest_off_that_site_A": 0.47, "guest_to_neighbours_A": {"Mo": [2.49, 2.49, 2.49, 2.49, 2.77, 3.04, 3.05, 3.05, 3.05]}, "guest_Voronoi_volume_A3": 15.7, "largest_move_of_the_host_A": 0.09, "guest_Bader_charge_e": -0.8}}], "at_the_boundary": [{"form": "in place of Mo, 1.4 Å from the plane", "such_places_per_nm2": 16.45, "r²SCAN": {"site_without_the_guest": {"neighbours": "13 Mo at a mean 2.89 Å", "Voronoi_volume_A3": 15.9}, "guest_off_that_site_A": 0.49, "guest_to_neighbours_A": {"Mo": [2.42, 2.49, 2.5, 2.51, 3.01, 3.02, 3.02]}, "guest_Voronoi_volume_A3": 16.1, "largest_move_of_the_host_A": 0.13, "guest_Bader_charge_e": -0.8, "segregation_energy_eV": -0.63}}, {"form": "in place of Mo, on the plane (the roomiest site)", "such_places_per_nm2": 8.22, "r²SCAN": {"site_without_the_guest": {"neighbours": "14 Mo at a mean 2.94 Å", "Voronoi_volume_A3": 16.2}, "guest_off_that_site_A": 0.86, "guest_to_neighbours_A": {"Mo": [2.48, 2.49, 2.49, 2.53, 2.54, 2.76, 2.77]}, "guest_Voronoi_volume_A3": 16.1, "largest_move_of_the_host_A": 0.1, "guest_Bader_charge_e": -0.83, "segregation_energy_eV": -0.32}}, {"form": "in place of Mo, 2.6 Å from the plane (the tightest site)", "such_places_per_nm2": 16.45, "r²SCAN": {"site_without_the_guest": {"neighbours": "14 Mo at a mean 2.91 Å", "Voronoi_volume_A3": 15.6}, "guest_off_that_site_A": 0.47, "guest_to_neighbours_A": {"Mo": [2.41, 2.45, 2.45, 2.57, 2.92, 2.96]}, "guest_Voronoi_volume_A3": 15.7, "largest_move_of_the_host_A": 0.17, "guest_Bader_charge_e": -0.81, "segregation_energy_eV": -0.25}}, {"form": "interstitial, on the plane", "such_places_per_nm2": 16.45, "r²SCAN": {"nearest_site_of_the_clean_cell_A": 1.69, "guest_to_neighbours_A": {"Mo": [2.19, 2.23, 2.23, 2.31, 2.31, 2.65]}, "guest_Voronoi_volume_A3": 11.9, "largest_move_of_the_host_A": 0.5, "guest_Bader_charge_e": -1.08, "segregation_energy_eV": 0.67}}], "lowest_form": {"segregation_energy_eV": {"r²SCAN": -0.63, "PBEsol": -0.5, "RPBE": -0.55}, "agreement": "The methods agree on the sign. In r²SCAN, PBEsol and RPBE the boundary binds the guest. They span 0.13 eV, or 21% of the largest."}, "cohesion": {"method": "The cell is parted at the weakest cut that was found for the clean boundary (others may be as weak) by 13 Å of vacuum, with a dipole correction, and relaxed. The change in the work of separation is the guest's energy on the faces less that in its lowest form at the boundary (Rice and Wang's measure), so a positive one strengthens it and a negative one embrittles it. This is ideal brittle parting, with no plasticity, and it matters only as far as the guest gathers there. r²SCAN relaxed 3 of the potential's forms on the faces.", "lab_check": "This sort passed its lab check, of the sign of a guest's effect on cohesion in metals. Most of those measurements are loose, and the size of the change is unchecked.", "with_the_guest_in_its_lowest_form_on_or_just_under_either_face": {"form": "added, 2.1 Å beyond the outermost plane of a face", "r²SCAN": {"guest_to_neighbours_A": {"Mo": [2.46, 2.47]}, "largest_move_of_the_host_A": 0.09, "guest_Bader_charge_e": -0.64, "change_in_work_function_eV": 0.3, "segregation_energy_eV": -6.65}, "change_in_work_of_separation_eV_per_guest": {"r²SCAN": -6.02, "PBEsol": -5.46, "RPBE": -5.77}, "at_this_coverage": {"r²SCAN": {"J_m2": -1.32, "percent_of_the_clean_work": -23.4}}, "agreement": "The methods agree on the sign. In r²SCAN, PBEsol and RPBE it lowers the work of separation of the boundary. They span 0.56 eV, or 9% of the largest."}, "with_the_guest_left_where_that_cut_finds_it": {"form": "1.3 Å beyond the outermost plane of a face, with one Mo site left empty 1.9 Å away", "r²SCAN": {"site_without_the_guest": {"neighbours": "8 Mo at a mean 2.80 Å"}, "guest_off_that_site_A": 1.86, "guest_to_neighbours_A": {"Mo": [2.39, 2.68]}, "largest_move_of_the_host_A": 0.08, "guest_Bader_charge_e": -0.66, "change_in_work_function_eV": 0.12, "segregation_energy_eV": -5.5}, "change_in_work_of_separation_eV_per_guest": {"r²SCAN": -4.87, "PBEsol": -4.36, "RPBE": -4.71}, "at_this_coverage": {"r²SCAN": {"J_m2": -1.07, "percent_of_the_clean_work": -19.0}}, "agreement": "The methods agree on the sign. In r²SCAN, PBEsol and RPBE it lowers the work of this parting, which isn't the easiest. They span 0.51 eV, or 10% of the largest."}}, "structure": {"about": "The lowest form at the boundary, relaxed in r²SCAN, in Å, from the guest outwards. The boundary is normal to z.", "cell": [[8.912, 0.0, 0.0], [4.456, 8.186, 0.0], [0.0, 0.0, 25.87]], "atoms": "Cl 0.00 0.00 0.00; Mo -0.01 0.40 2.38; Mo 2.21 -0.67 0.94; Mo -2.22 -0.66 0.94; Mo 0.00 -2.47 -0.46; Mo 2.24 1.15 -1.66; Mo -2.24 1.15 -1.66; Mo 0.00 2.99 -0.42; Mo 0.00 -0.67 -2.97; Mo 2.25 -1.60 -1.70; Mo -2.25 -1.60 -1.70; Mo 2.27 2.14 0.97; Mo -2.28 2.14 0.96; Mo -0.01 -2.42 2.34; Mo 0.00 2.07 -2.94; Mo -0.01 3.08 2.31; Mo 2.21 -3.36 0.96; Mo -2.22 -3.36 0.96; Mo 2.22 1.23 3.58; Mo -2.23 1.23 3.58; Mo 2.22 -1.50 3.56; Mo -2.23 -1.50 3.56; Mo 4.45 0.24 -0.39; Mo 0.00 -3.39 -2.95; Mo 2.23 3.86 -1.66; Mo -2.23 3.86 -1.66; Mo 2.23 0.26 -4.22; Mo -2.23 0.26 -4.22; Mo 0.00 -0.59 4.86; Mo 4.45 0.32 2.31; Mo -4.46 -2.52 -0.39; Mo 0.00 2.15 4.87; Mo -4.46 -0.67 -2.94; Mo 4.45 3.00 -0.40; Mo -2.23 -2.48 -4.24; Mo 2.23 -2.48 -4.24; Mo -4.46 -2.37 2.31; Mo -2.22 2.99 -4.23; Mo 2.22 2.99 -4.23; Mo 0.00 1.17 -5.52; Mo 4.45 2.06 -2.92; Mo 0.00 -1.55 -5.50; Mo 2.22 3.96 3.58; Mo -2.22 3.96 3.58; Mo 4.45 3.04 2.32; Mo 0.00 -3.32 4.86; Mo -4.46 -3.38 -2.94; Mo 2.23 0.32 6.14; Mo -2.23 0.32 6.14; Mo -4.46 -0.58 4.85; Mo 0.00 3.89 -5.50; Mo 4.45 2.14 4.85; Mo 2.23 -2.41 6.14; Mo -2.23 -2.41 6.14; Mo 4.46 1.17 -5.50; Mo -2.23 -0.64 -6.80; Mo 2.23 -0.64 -6.80; Mo 2.23 3.05 6.14; Mo -2.23 3.05 6.14; Mo -4.45 -1.56 -5.52; Mo -4.46 -3.30 4.86; Mo -2.23 2.08 -6.80; Mo 2.23 2.08 -6.80; Mo 0.00 1.22 7.43; Mo 0.00 -1.51 7.43; Mo 2.22 -3.37 -6.80; Mo -2.22 -3.37 -6.80; Mo 4.46 3.89 -5.50; Mo 0.00 0.26 -8.07; Mo 0.00 3.95 7.43; Mo 0.00 -2.47 -8.08; Mo 0.00 2.99 -8.08; Mo 4.45 1.22 7.43; Mo -4.46 -1.51 7.43; Mo 2.23 -0.61 8.72; Mo -2.23 -0.61 8.72; Mo 4.46 0.27 -8.08; Mo 2.23 2.12 8.72; Mo -2.23 2.12 8.72; Mo 4.45 3.95 7.43; Mo -4.46 -2.47 -8.08; Mo -2.23 -3.34 8.72; Mo 2.23 -3.34 8.72; Mo -2.22 1.20 -9.36; Mo 4.46 2.99 -8.08; Mo 2.23 1.20 -9.36; Mo -2.23 -1.53 -9.37; Mo 2.23 -1.53 -9.37; Mo 0.00 0.29 10.00; Mo 0.00 -2.44 10.00; Mo -2.22 3.92 -9.37; Mo 2.23 3.92 -9.37; Mo 0.00 3.02 10.00; Mo 0.00 -0.63 -10.62; Mo 0.00 2.10 -10.62; Mo 4.46 0.29 10.00; Mo 0.00 -3.36 -10.62; Mo -4.46 -2.44 10.00; Mo 4.46 3.02 10.00; Mo -4.45 -0.63 -10.62; Mo -2.23 1.21 11.29; Mo 2.23 1.21 11.29; Mo -2.23 -1.52 11.29; Mo 2.23 -1.52 11.28; Mo 4.46 2.10 -10.62; Mo -4.45 -3.36 -10.62; Mo -2.23 3.94 11.29; Mo 2.23 3.94 11.29; Mo -2.22 0.30 -11.97; Mo 2.23 0.30 -11.97; Mo -2.22 -2.43 -11.97; Mo 2.23 -2.43 -11.97; Mo -2.22 3.03 -11.97; Mo 2.23 3.03 -11.97; Mo 0.00 -0.63 12.54; Mo 0.00 2.10 12.54; Mo 0.00 -3.36 12.54; Mo -4.45 -0.63 12.54; Mo 4.46 2.10 12.54; Mo -4.45 -3.36 12.54"}, "run_times": ["relaxations with the learned potential PET-MAD, which propose the guest's sites, 3 runs (120 to 128 atoms): 167 to 203 s each on 16 vCPUs (AMD EPYC).", "r²SCAN relaxation, 13 runs (120 to 129 atoms): 177 to 715 s each on 8 vCPUs (AMD EPYC).", "r²SCAN single point, with a search for lower electronic states, in the DFT code, 2 runs (120 to 128 atoms): 340 to 486 s each on 16 vCPUs (AMD EPYC).", "r²SCAN single point, with a search for lower electronic states, in the DFT code, 5 runs (120 to 128 atoms): 35 to 91 s each on one H100.", "PBEsol stresses of the perfect crystal, for its lattice, in the DFT code (1 atoms): 5 s on 16 vCPUs (AMD EPYC).", "PBEsol single point, with a search for lower electronic states, in the DFT code, 7 runs (120 to 128 atoms): 21 to 31 s each on one H200.", "RPBE stresses of the perfect crystal, for its lattice, in the DFT code (1 atoms): 4 s on 16 vCPUs (AMD EPYC).", "RPBE single point, with a search for lower electronic states, in the DFT code, 4 runs (120 to 128 atoms): 24 to 36 s each on one H100.", "RPBE single point, with a search for lower electronic states, in the DFT code, 3 runs (120 to 128 atoms): 22 to 33 s each on one H200.", "r²SCAN single point, with a search for lower electronic states, in the DFT code, 3 runs (120 atoms): 38 to 69 s each on one H200.", "r²SCAN relaxation, in which at least one calculation stopped for want of memory, 5 runs: 344 to 981 s each on 8 vCPUs (AMD EPYC).", "r²SCAN relaxation (120 atoms): 177 s on 16 vCPUs (AMD EPYC).", "r²SCAN relaxation, 3 runs (120 to 121 atoms): 15 to 22 s each on one H100.", "r²SCAN relaxation (120 atoms): 15 s on one H200."]}